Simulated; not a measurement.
{"title": "Ordered monolayers of R–COOH (R = dodecyl) on bare TiN(100)", "method": "Plane-wave PAW DFT in VASP 6.6.1, at 0 K with no vibrations. rev-vdW-DF2 relaxed the structures, and r²SCAN+rVV10, optB88-vdW and BEEF-vdW are single points on those. The three vdW-DFs use VASP's recommended PAW datasets at 500 eV, and r²SCAN+rVV10 harder ones at 600 eV. The single points have real-space projectors, a dipole correction and on a metal a finer mesh of k-points than the relaxations. Smearing is Gaussian, of 0.15 eV on a metal and otherwise 0.03, and energies are extrapolated to none. At each density, rigid molecules with extended chains were packed from random starts, the learned potential PET-MAD-S with D3 relaxed and varied the best of those, and DFT relaxed the lowest few. The free molecule is the lowest of up to four conformers, with its chain extended.", "known_errors": "This kind of calculation missed our marks against measured monolayers, each of which was compared at its measured density, or else at the one with the lowest energy per molecule. For 33 layers the change of work function was off by 0.5 to 0.6 eV (69 to 87%, by the functional), mostly too negative, which is about as poor as guessing one value. Only 8 of those were measured from a clean face, and there rev-vdW-DF2 was off by 0.4 eV (56%). The tilts of 22 were off by 23° (109%), mostly too large. The thicknesses of 13 were off by 18%, and the densities of 18 by 19%, both mostly too small. The energies are unchecked. A second, harder search of 55 random layers found a packing over 0.1 eV lower for 3 of them, by up to 0.3 eV (16%). It moved their changes of work function, which depend strongly on the packing, by about 0.14 eV (12%) on average, and by up to 1.6 eV. Finer k-points moved 16 layers' energies by at most 0.02 eV (0.3% on average). The layer is a perfect crystal with at most three molecules in its cell, on a flat face. So small a cell can space the heads unevenly, which overstates a layer's crowding. A real layer has disordered chains, domains and pinholes, and may rebuild the face, as thiolates do on Cu, Ag and Au by binding adatoms. The search started from the stated form of the head, with acidic protons free to move, so another form may be lower. No barrier to forming the layer, or to its falling apart, was calculated. The energies leave out the entropy that a gas loses on binding, and any solvent, so they don't by themselves say which density forms. ", "face": {"name": "bare TiN(100)", "made": "The slab was cut from the bulk crystal, with 4 atomic layers. The lowest 2 are held at the bulk's places. It keeps the lattice constants of r²SCAN+rVV10, and was relaxed again in each layer's own cell."}, "molecule": {"formula": "C₁₃H₂₆O₂", "smiles": "OC(=O)CCCCCCCCCCCC", "R": "dodecyl"}, "equation": "R–COOH → RCOO* + ½ H₂", "notation": "* marks what is on the face, and a negative energy is downhill from the clean face and the gas. A tilt is from the face's normal, and the thickness runs from the clean face's highest atom to each molecule's highest, both other than H, and is averaged over the cell's molecules. The change of work function is that of the vacuum level over the face, against that under the slab.", "layers": [{"molecules_per_nm²": 4.48, "area_per_molecule_Å²": 22.3, "molecules_in_the_cell": 2, "k_points": "4×10", "energy_of_the_equation_per_molecule_eV": {"rev-vdW-DF2": -3.25, "r²SCAN+rVV10": -3.5, "optB88-vdW": -3.83, "BEEF-vdW": -2.93}, "energy_per_area_in_rev-vdW-DF2_eV_per_nm²": -14.6, "change_of_work_function_eV": {"rev-vdW-DF2": 0.08, "r²SCAN+rVV10": 0.2, "optB88-vdW": 0.13, "BEEF-vdW": 0.23}, "work_function_of_the_clean_slab_eV": {"rev-vdW-DF2": 3.19, "r²SCAN+rVV10": 2.78, "optB88-vdW": 3.19, "BEEF-vdW": 3.14}, "tilt_of_each_tail_degrees": [36, 38], "thickness_Å": 15.0, "gauche_bonds_within_the_cell's_tails": 0, "each_molecule's_bonds_to_the_face_Å": ["O–Ti 2.06, O–Ti 2.08", "O–Ti 2.07, O–Ti 2.07"], "packings_relaxed_with_the_potential": 80, "DFT's_other_packings_above_it_eV_per_molecule": [0.02, 0.03]}, {"molecules_per_nm²": 3.74, "area_per_molecule_Å²": 26.8, "molecules_in_the_cell": 1, "k_points": "7×10", "energy_of_the_equation_per_molecule_eV": {"rev-vdW-DF2": -3.22, "r²SCAN+rVV10": -3.48, "optB88-vdW": -3.79, "BEEF-vdW": -2.92}, "energy_per_area_in_rev-vdW-DF2_eV_per_nm²": -12.0, "change_of_work_function_eV": {"rev-vdW-DF2": 0.16, "r²SCAN+rVV10": 0.26, "optB88-vdW": 0.21, "BEEF-vdW": 0.29}, "work_function_of_the_clean_slab_eV": {"rev-vdW-DF2": 3.2, "r²SCAN+rVV10": 2.8, "optB88-vdW": 3.2, "BEEF-vdW": 3.15}, "tilt_of_each_tail_degrees": [48], "thickness_Å": 12.9, "gauche_bonds_within_the_cell's_tails": 0, "each_molecule's_bonds_to_the_face_Å": ["O–Ti 2.07, O–Ti 2.08"], "packings_relaxed_with_the_potential": 70, "DFT's_other_packings_above_it_eV_per_molecule": [0.06, 0.07]}, {"molecules_per_nm²": 3.2, "area_per_molecule_Å²": 31.2, "molecules_in_the_cell": 2, "k_points": "5×6", "energy_of_the_equation_per_molecule_eV": {"rev-vdW-DF2": -3.13, "r²SCAN+rVV10": -3.39, "optB88-vdW": -3.69, "BEEF-vdW": -2.82}, "energy_per_area_in_rev-vdW-DF2_eV_per_nm²": -10.0, "change_of_work_function_eV": {"rev-vdW-DF2": 0.2, "r²SCAN+rVV10": 0.31, "optB88-vdW": 0.24, "BEEF-vdW": 0.31}, "work_function_of_the_clean_slab_eV": {"rev-vdW-DF2": 3.18, "r²SCAN+rVV10": 2.79, "optB88-vdW": 3.19, "BEEF-vdW": 3.14}, "tilt_of_each_tail_degrees": [54, 58], "thickness_Å": 11.3, "gauche_bonds_within_the_cell's_tails": 0, "each_molecule's_bonds_to_the_face_Å": ["O–Ti 2.07, O–Ti 2.10", "O–Ti 2.06, O–Ti 2.12"], "packings_relaxed_with_the_potential": 80, "DFT's_other_packings_above_it_eV_per_molecule": [0.0, 0.08]}], "between_the_densities": {"molecules_per_nm²_with_the_lowest_energy_per_molecule": {"rev-vdW-DF2": 4.48, "r²SCAN+rVV10": 4.48, "optB88-vdW": 4.48, "BEEF-vdW": 4.48}, "one_density_is_within_0.05_eV_of_the_lowest_in_every_method": true, "energy_of_each_added_molecule_eV": {"from 3.20 to 3.74 per nm²": {"rev-vdW-DF2": -3.7, "r²SCAN+rVV10": -4.0, "optB88-vdW": -4.4, "BEEF-vdW": -3.6}, "from 3.74 to 4.48 per nm²": {"rev-vdW-DF2": -3.4, "r²SCAN+rVV10": -3.6, "optB88-vdW": -4.0, "BEEF-vdW": -3.0}}, "note": "An added molecule's energy is a small difference between two layers, which magnifies their errors several times."}, "structure_of_one_layer": {"molecules_per_nm²": 4.48, "cell_Å": [[-0.0, 10.77, 0.0], [-4.142, -0.828, 0.0], [0.0, 0.0, 42.0]], "atoms_Å": ["Ti -0.41 2.07 1.00 held", "N -2.49 1.66 1.00 held", "Ti -2.49 1.66 3.11 held", "N -0.41 2.07 3.11 held", "Ti -0.42 2.07 5.23", "N -2.49 1.66 5.26", "Ti -2.50 1.65 7.37", "N -2.93 3.71 7.31", "Ti -2.90 3.73 1.00 held", "N -0.83 4.14 1.00 held", "Ti -0.83 4.14 3.11 held", "N -2.90 3.73 3.11 held", "Ti -2.91 3.72 5.23", "N -0.83 4.14 5.26", "Ti -0.85 4.14 7.37", "N -1.22 6.24 7.30", "Ti -3.73 7.87 1.00 held", "N -1.66 8.28 1.00 held", "Ti -1.66 8.28 3.11 held", "N -3.73 7.87 3.11 held", "Ti -3.72 7.87 5.24", "N -1.65 8.29 5.24", "Ti -1.64 8.29 7.23", "N -2.04 -0.43 7.30", "Ti -2.07 -0.41 1.00 held", "N 0.00 0.00 1.00 held", "Ti 0.00 0.00 3.11 held", "N -2.07 -0.41 3.11 held", "Ti -2.07 -0.40 5.22", "N 0.00 0.00 5.26", "Ti 0.01 0.00 7.37", "N -0.45 2.08 7.31", "Ti -1.24 6.21 1.00 held", "N -3.31 5.80 1.00 held", "Ti -3.31 5.80 3.11 held", "N -1.24 6.21 3.11 held", "Ti -1.23 6.20 5.22", "N -3.31 5.80 5.26", "Ti -3.30 5.80 7.37", "N -3.71 7.87 7.37", "O -2.98 5.68 9.43", "C -2.02 5.05 10.00", "O -1.14 4.36 9.40", "C -1.90 5.19 11.50", "C -1.13 4.05 12.16", "C -0.94 4.24 13.67", "C -0.18 3.07 14.31", "C 0.09 3.23 15.80", "C 0.86 2.04 16.39", "C 1.17 2.19 17.87", "C 1.96 1.01 18.45", "C 2.27 1.17 19.94", "C 3.07 0.01 20.53", "C 3.38 0.19 22.02", "C 4.17 -0.97 22.61", "H -1.39 6.15 11.68", "H -2.92 5.29 11.93", "H -1.65 3.10 11.96", "H -0.14 3.96 11.67", "H -1.93 4.35 14.16", "H -0.40 5.18 13.86", "H 0.79 2.95 13.78", "H -0.74 2.13 14.13", "H 0.65 4.16 15.98", "H -0.88 3.35 16.34", "H 1.80 1.91 15.82", "H 0.28 1.11 16.22", "H 0.23 2.31 18.44", "H 1.75 3.12 18.03", "H 1.38 0.07 18.29", "H 2.90 0.88 17.89", "H 1.33 1.29 20.50", "H 2.83 2.11 20.09", "H 2.51 -0.93 20.39", "H 4.02 -0.11 19.98", "H 3.94 1.14 22.16", "H 2.43 0.32 22.58", "H 4.40 -0.81 23.68", "H 5.13 -1.11 22.08", "H 3.60 -1.92 22.54", "O -2.68 1.33 9.41", "C -3.21 0.33 9.99", "O -3.88 -0.59 9.41", "C -3.01 0.20 11.48", "C -2.21 -1.06 11.86", "C -1.85 -1.04 13.35", "C -1.12 -2.27 13.86", "C -0.67 -2.11 15.31", "C -0.01 -3.34 15.93", "C 0.48 -3.11 17.36", "C 1.10 -4.35 18.01", "C 1.61 -4.09 19.43", "C 2.21 -5.33 20.09", "C 2.75 -5.07 21.50", "C 3.35 -6.31 22.15", "H -2.48 1.10 11.84", "H -4.00 0.17 11.97", "H -2.80 -1.96 11.61", "H -1.29 -1.11 11.25", "H -2.78 -0.89 13.94", "H -1.23 -0.14 13.55", "H -0.23 -2.48 13.22", "H -1.77 -3.16 13.77", "H 0.03 -1.25 15.38", "H -1.55 -1.83 15.93", "H 0.84 -3.66 15.29", "H -0.73 -4.19 15.92", "H -0.37 -2.75 17.98", "H 1.22 -2.29 17.36", "H 0.34 -5.16 18.04", "H 1.93 -4.72 17.38", "H 0.79 -3.70 20.05", "H 2.38 -3.28 19.40", "H 1.45 -6.13 20.13", "H 3.03 -5.72 19.46", "H 3.51 -4.27 21.45", "H 1.93 -4.67 22.14", "H 3.77 -6.09 23.15", "H 4.16 -6.73 21.53", "H 2.59 -7.10 22.27"]}, "run_times": ["rev-vdW-DF2 relaxation of a molecule in VASP, with the learned potential PET-MAD-S choosing the steps, 2 runs (41 atoms): 335 to 336 s each on 32 vCPUs (AMD EPYC).", "single points of a molecule in VASP, in rev-vdW-DF2, optB88-vdW, BEEF-vdW (41 atoms): 373 s on 32 vCPUs (AMD EPYC).", "single points of a molecule in VASP, in r²SCAN+rVV10 (41 atoms): 443 s on 32 vCPUs (AMD EPYC).", "rev-vdW-DF2 relaxation of a molecule in VASP, with the learned potential PET-MAD-S choosing the steps (2 atoms): 160 s on 8 vCPUs (AMD EPYC).", "single points of a molecule in VASP, in rev-vdW-DF2, optB88-vdW, BEEF-vdW (2 atoms): 206 s on 8 vCPUs (AMD EPYC).", "single points of a molecule in VASP, in r²SCAN+rVV10 (2 atoms): 183 s on 8 vCPUs (AMD EPYC).", "search over packings with the learned potential PET-MAD-S and D3, 2 runs (120 to 136 atoms): 569 to 680 s each on 32 vCPUs (AMD EPYC, Intel Xeon).", "rev-vdW-DF2 relaxation in VASP, with the learned potential PET-MAD-S choosing the steps, 11 runs (56 to 136 atoms): 1,713 to 9,878 s each on 32 vCPUs (AMD EPYC).", "rev-vdW-DF2 relaxation in VASP, with the learned potential PET-MAD-S choosing the steps, 5 runs (24 to 40 atoms): 1,308 to 7,498 s each on 16 vCPUs (AMD EPYC, Intel Xeon).", "single points in VASP, in rev-vdW-DF2, optB88-vdW, BEEF-vdW, 5 runs (56 to 136 atoms): 2,045 to 5,882 s each on 32 vCPUs (AMD EPYC, Intel Xeon).", "single points in VASP, in rev-vdW-DF2, optB88-vdW, BEEF-vdW, 3 runs (24 to 40 atoms): 1,987 to 7,409 s each on 16 vCPUs (AMD EPYC).", "single points in VASP, in r²SCAN+rVV10, 6 runs (24 to 136 atoms): 3,061 to 11,868 s each on 32 vCPUs (AMD EPYC).", "single points in VASP, in rev-vdW-DF2, with spin, 3 runs (64 to 136 atoms): 958 to 2,781 s each on 32 vCPUs (AMD EPYC, Intel Xeon).", "search over packings with the learned potential PET-MAD-S and D3 (64 atoms): 633 s on 16 vCPUs (AMD EPYC)."]}